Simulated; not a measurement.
{"material": "I4/mmm Bi₂O₂Se(101) on R-3m Bi₂Te₃(0001)", "family": "junctions of semiconductors and insulators", "design": {"substrate": "Bi2Te3", "film": "Bi2O2Se", "fit": 1}, "method": "One abrupt interface between two stoichiometric slabs in vacuum, at 0 K, with the film strained to the substrate. Indices are on the axes of each space group's standard setting. Each crystal was relaxed beforehand in r²SCAN+rVV10 in VASP. The learned potential PET-MAD ranked its faces and endings, and with D3 chose the arrangement, and but for magnetic metals and some other magnets set the film's thinning and inner displacements and each slab's far face, which DFT holds as they are. r²SCAN+rVV10 in our DFT code (PAW, 480 eV, dipole correction) relaxed up to 6 Å on each side of the interface, and the same atoms of each slab alone, for up to three pairs of endings. The values are those of the pair with the highest work of separation less the cost of its two cuts, which is the potential's less what the bare slabs gain in DFT. Band edges are those of the unstrained bulk crystals in HSE06, plus any spin–orbit shift, lined up by the atoms' potentials in each slab's middle, and followed to the interface along any field there. The spin–orbit shifts of Bi₂Te₃ and Bi₂O₂Se are HSE06's own, on that build. They're how far the whole zone's edges move, against the mean potential, when the coupling is turned on.", "check_against_measurements": {"summary": "The valence offsets were compared with published measurements on 103 pairs, whatever face was measured, and the conduction offsets on 40, many of them derived from measured gaps. They were 0.91 and 0.93 eV off (root mean square). Half of the valence offsets were within 0.38 eV, but 19 missed by over 1 eV, and the worst by 3.9 eV. Sorted afterwards, those with a face that is said to be made neutral by a partly filled plane, or with a warning of a field, did no better than predicting no change, and those with a gap of over 6 eV were about 1.2 eV off. The work and the dipole are unchecked. About a fifth of the library was added after this comparison: most of its magnets, ordered alloys and semimetals, every crystal of over 24 atoms, and those with Pr, Nd or a noble gas.", "properties": {"valence offset": {"bar": "missed, with a mean error in a change of 0.92 eV, against a bar of 0.35 and 1.76 for predicting no change", "least_change_taken_as_resolved": "0.95 eV"}, "conduction offset": {"bar": "missed, with a mean error in a change of 0.70 eV, against a bar of 0.35 and 1.42 for predicting no change", "least_change_taken_as_resolved": "0.95 eV"}}}, "known_limit": "Our DFT code often warns that a k-mesh, which is shifted off Γ, lacks the crystal's symmetry. For 107 bulk crystals with that warning, the HSE06 gaps were within 0.1 eV of VASP's. Its effect on the slabs is untested.", "warnings": ["Nothing tests how far the two crystals would react in time, or whether this interface could be grown. Other faces, endings or oxygen contents can give very different values."], "caution": "Some of these results are doubtful; see the notes after them.", "substrate": {"formula": "Bi2Te3", "space_group": "R-3m", "lattice_lengths_A": [4.393, 4.393, 31.582], "face": "(0001)", "cells_in_the_ending": 1, "outer_planes_before_relaxing": "Te, Bi at 1.7 Å", "on_the_relaxed_bare_face": "each element's outermost atom lies at a depth of 0.0 Å for Te and 1.7 Å for Bi", "hse06_gap_eV": 0.08, "r2scan_rvv10_gap_without_spin_orbit_coupling_eV": 0.72, "spin_orbit_coupling_included": true, "bare_ionisation_energy_eV": 5.3, "bare_electron_affinity_eV": 5.21}, "film": {"formula": "Bi2O2Se", "space_group": "I4/mmm", "lattice_lengths_A": [3.884, 3.884, 12.224], "face": "(101)", "cells_in_the_ending": 1, "outer_planes_before_relaxing": "Bi, O at 0.4 Å, Se at 1.3 Å, O at 2.2 Å", "on_the_relaxed_bare_face": "each element's outermost atom lies at a depth of 0.0 Å for Bi, 0.2 Å for O and 1.1 Å for Se", "note": "The lattice lengths are the unstrained crystal's, and the bare levels the strained film's.", "hse06_gap_eV": 0.86, "r2scan_rvv10_gap_without_spin_orbit_coupling_eV": 0.85, "spin_orbit_coupling_included": true, "bare_ionisation_energy_eV": 4.83, "bare_electron_affinity_eV": 3.97}, "fit": "4 cells of Bi₂O₂Se(101) on 6 of Bi₂Te₃(0001), with [13-1] along [1-210], in 100.3 Å² and 210 atoms; the film is strained by +2.3% and −1.7% in the plane and −0.2% along its normal", "values": {"valence_offset_eV": null, "conduction_offset_eV": null, "work_of_separation_J_per_m2": 0.32, "shortest_distance_across_A": 3.31, "interface_dipole_eV": null, "alignment": null}, "standard_errors": {}, "definitions": {"valence_offset_eV": "The film's valence edge less the substrate's.", "conduction_offset_eV": "The film's conduction edge less the substrate's.", "work_of_separation_J_per_m2": "The energy to part the interface into two relaxed slabs, with the film still strained.", "shortest_distance_across_A": "The shortest distance between an atom of the substrate and one of the film.", "interface_dipole_eV": "How far joining raises the film's levels against the substrate's, from where a common vacuum level puts them."}, "search": ["the learned potential PET-MAD, with D3's dispersion, relaxed 32 placings, and has a work of separation of 0.34 J/m² for this one", "Bi₂Te₃ ends, before relaxing and in one cell of its face, in Te, Bi at 1.7 Å", "Bi₂O₂Se ends, before relaxing and in one cell of its face, in Bi, O at 0.4 Å, Se at 1.3 Å, O at 2.2 Å"], "other_endings": [], "bonding": "shortest distance across 3.31 Å (O–Te, the film's atom first); contacts within 1.17 times their covalent radii and 0.7 Å of both atoms' shortest: none", "structure": {"cell_A": [[-8.786, 0.0, 0.0], [2.197, -11.414, 0.0], [0.0, 0.0, 67.2]], "symbols": "Te Bi Te Bi Te Te Bi Te Bi Te Te Bi Te Bi Te Te Bi Te Bi Te Te Bi Te Bi Te Te Bi Te Bi Te Te Bi Te Bi Te Te Bi Te Bi Te Te Bi Te Bi Te Te Bi Te Bi Te Te Bi Te Bi Te Te Bi Te Bi Te Te Bi Te Bi Te Te Bi Te Bi Te Te Bi Te Bi Te Te Bi Te Bi Te Te Bi Te Bi Te Te Bi Te Bi Te Bi O Se O Bi Bi O Se O Bi Bi O Se O Bi Bi O Se O Bi Bi O Se O Bi Bi O Se O Bi Bi O Se O Bi Bi O Se O Bi Bi O Se O Bi Bi O Se O Bi Bi O Se O Bi Bi O Se O Bi Bi O Se O Bi Bi O Se O Bi Bi O Se O Bi Bi O Se O Bi Bi O Se O Bi Bi O Se O Bi Bi O Se O Bi Bi O Se O Bi Bi O Se O Bi Bi O Se O Bi Bi O Se O Bi Bi O Se O Bi", "substrate_atoms": 90, "positions_from_the_learned_potential_A": [[-4.39, -7.6, 7.49], [-2.19, -6.34, 9.2], [-4.39, -5.07, 11.26], [-4.39, -7.61, 13.3], [-2.2, -6.34, 15.02], [-4.39, -5.07, 18.03], [-2.2, -3.8, 19.75], [-2.2, -6.34, 21.79], [-4.39, -5.07, 23.82], [-2.2, -3.8, 25.54], [-2.2, -6.34, 28.56], [-4.39, -5.07, 30.27], [-4.4, -7.59, 32.33], [-2.19, -6.38, 34.39], [-4.4, -5.08, 36.04], [-6.58, -3.8, 7.49], [-4.39, -2.53, 9.2], [-6.59, -1.26, 11.26], [-6.59, -3.8, 13.3], [-4.39, -2.54, 15.02], [-6.59, -1.27, 18.03], [-4.39, -0.0, 19.75], [-4.39, -2.54, 21.79], [-6.59, -1.27, 23.82], [-4.39, -0.0, 25.54], [-4.39, -2.54, 28.56], [-6.59, -1.27, 30.27], [-6.6, -3.8, 32.35], [-4.35, -2.54, 34.35], [-6.6, -1.24, 36.0], [0.01, -7.6, 7.49], [-6.58, -6.34, 9.2], [0.0, -5.07, 11.26], [0.0, -7.61, 13.3], [-6.59, -6.34, 15.02], [0.0, -5.07, 18.03], [-6.59, -3.8, 19.75], [-6.59, -6.34, 21.79], [0.0, -5.07, 23.82], [-6.59, -3.8, 25.54], [-6.59, -6.34, 28.56], [-0.0, -5.07, 30.27], [0.0, -7.62, 32.34], [-6.62, -6.33, 34.33], [-0.01, -5.09, 36.09], [-2.19, -3.8, 7.49], [0.01, -2.53, 9.2], [-2.19, -1.26, 11.26], [-2.2, -3.8, 13.3], [-0.0, -2.54, 15.02], [-2.2, -1.27, 18.03], [-0.0, -0.0, 19.75], [-0.0, -2.54, 21.79], [-2.2, -1.27, 23.82], [-0.0, -0.0, 25.54], [0.0, -2.54, 28.56], [-2.2, -1.27, 30.27], [-2.19, -3.82, 32.34], [-0.06, -2.54, 34.38], [-2.2, -1.27, 36.15], [-2.19, -11.41, 7.49], [0.01, -10.14, 9.2], [-2.19, -8.87, 11.26], [-2.2, -11.41, 13.3], [-0.0, -10.15, 15.02], [-2.2, -8.88, 18.03], [-0.0, -7.61, 19.75], [-0.0, -10.15, 21.79], [-2.2, -8.88, 23.82], [-0.0, -7.61, 25.54], [0.0, -10.15, 28.56], [-2.2, -8.88, 30.27], [-4.39, -0.0, 32.33], [-0.04, -10.17, 34.41], [-2.2, -8.9, 36.13], [-6.58, -11.41, 7.49], [-4.39, -10.14, 9.2], [-6.59, -8.87, 11.26], [-6.59, -11.41, 13.3], [-4.39, -10.15, 15.02], [-6.59, -8.88, 18.03], [-4.39, -7.61, 19.75], [-4.39, -10.15, 21.79], [-6.59, -8.88, 23.82], [-4.39, -7.61, 25.54], [-4.39, -10.15, 28.56], [-6.59, -8.88, 30.27], [-0.0, -0.01, 32.34], [-4.36, -10.13, 34.31], [-6.58, -8.88, 36.02], [-1.86, -10.1, 59.71], [-2.47, -7.71, 59.54], [1.2, -6.96, 58.63], [-1.34, -9.39, 57.74], [-1.84, -7.17, 57.53], [-2.56, -10.66, 56.13], [-3.07, -8.3, 55.86], [0.47, -7.76, 54.95], [-2.05, -10.09, 54.02], [-2.59, -7.83, 53.65], [-0.04, -5.63, 52.54], [-3.88, -9.07, 52.18], [-0.38, -8.55, 51.25], [-2.91, -10.88, 50.33], [-3.45, -8.62, 49.96], [-0.9, -6.41, 48.85], [1.3, -7.0, 48.48], [-1.24, -9.33, 47.56], [-0.47, -5.95, 46.63], [-4.31, -9.4, 46.26], [-1.76, -7.2, 45.16], [0.44, -7.78, 44.79], [-2.07, -10.13, 43.92], [-1.27, -6.74, 42.96], [0.94, -7.22, 42.66], [-2.5, -7.84, 41.28], [-0.27, -8.49, 41.08], [-2.82, -10.91, 40.18], [-1.89, -7.28, 39.29], [0.28, -7.77, 39.08], [-4.6, -7.24, 59.71], [-5.21, -4.85, 59.54], [-1.55, -4.1, 58.63], [-4.09, -6.53, 57.74], [-4.59, -4.32, 57.53], [-5.3, -7.81, 56.13], [-5.82, -5.44, 55.86], [-2.27, -4.91, 54.95], [-4.8, -7.24, 54.02], [-5.34, -4.98, 53.65], [-2.79, -2.77, 52.54], [-6.63, -6.21, 52.18], [-3.13, -5.69, 51.25], [-5.66, -8.02, 50.33], [-6.2, -5.76, 49.96], [-3.65, -3.56, 48.85], [-1.44, -4.15, 48.48], [-3.98, -6.48, 47.56], [-3.22, -3.1, 46.63], [-7.05, -6.55, 46.26], [-4.5, -4.34, 45.16], [-2.3, -4.93, 44.79], [-4.81, -7.28, 43.92], [-4.02, -3.87, 42.96], [-1.8, -4.35, 42.66], [-5.25, -5.0, 41.31], [-3.01, -5.64, 41.12], [-5.58, -8.07, 40.21], [-4.63, -4.47, 39.33], [-2.48, -4.94, 39.11], [-7.35, -4.39, 59.71], [-7.96, -2.0, 59.54], [-4.29, -1.25, 58.63], [-6.83, -3.68, 57.74], [-7.33, -1.47, 57.53], [0.74, -4.95, 56.13], [0.22, -2.59, 55.86], [-5.02, -2.05, 54.95], [-7.54, -4.38, 54.02], [-8.08, -2.12, 53.65], [-3.34, -11.33, 52.54], [-0.59, -3.36, 52.18], [-5.87, -2.84, 51.25], [0.39, -5.17, 50.33], [-0.15, -2.91, 49.96], [-6.39, -0.71, 48.85], [-4.19, -1.29, 48.48], [-6.73, -3.62, 47.56], [-5.96, -0.25, 46.63], [-1.01, -3.69, 46.26], [-7.25, -1.49, 45.16], [-5.05, -2.08, 44.79], [-7.56, -4.43, 43.93], [-6.77, -1.01, 42.96], [-4.55, -1.5, 42.66], [-8.01, -2.15, 41.29], [-5.77, -2.79, 41.13], [0.49, -5.21, 40.24], [-7.38, -1.63, 39.31], [-5.23, -2.09, 39.11], [-1.31, -1.54, 59.71], [0.28, -10.56, 59.54], [-4.84, -9.81, 58.63], [-0.79, -0.83, 57.74], [0.9, -10.03, 57.53], [-2.01, -2.1, 56.13], [-0.33, -11.15, 55.86], [-5.57, -10.61, 54.95], [-1.5, -1.53, 54.02], [0.15, -10.68, 53.65], [-6.09, -8.48, 52.54], [-3.33, -0.51, 52.18], [-6.42, -11.4, 51.25], [-2.36, -2.32, 50.33], [-2.9, -0.06, 49.96], [-6.94, -9.27, 48.85], [-4.74, -9.85, 48.48], [-0.69, -0.77, 47.56], [-6.51, -8.81, 46.63], [-3.76, -0.84, 46.26], [0.99, -10.05, 45.16], [-5.6, -10.64, 44.79], [-1.53, -1.57, 43.93], [1.46, -9.59, 42.95], [-5.11, -10.07, 42.66], [0.23, -10.71, 41.26], [-6.33, -11.35, 41.09], [-2.26, -2.35, 40.24], [0.84, -10.18, 39.27], [-5.78, -10.64, 39.08]], "relaxed_positions_A": [[-4.39, -7.6, 7.49], [-2.19, -6.34, 9.2], [-4.39, -5.07, 11.26], [-4.39, -7.61, 13.3], [-2.2, -6.34, 15.02], [-4.39, -5.07, 18.03], [-2.2, -3.8, 19.75], [-2.2, -6.34, 21.79], [-4.39, -5.07, 23.82], [-2.2, -3.8, 25.54], [-2.2, -6.34, 28.56], [-4.39, -5.07, 30.27], [-4.4, -7.59, 32.31], [-2.2, -6.36, 34.42], [-4.42, -5.08, 36.07], [-6.58, -3.8, 7.49], [-4.39, -2.53, 9.2], [-6.59, -1.26, 11.26], [-6.59, -3.8, 13.3], [-4.39, -2.54, 15.02], [-6.59, -1.27, 18.03], [-4.39, 0.0, 19.75], [-4.39, -2.54, 21.79], [-6.59, -1.27, 23.82], [-4.39, 0.0, 25.54], [-4.39, -2.54, 28.56], [-6.59, -1.27, 30.27], [-6.6, -3.79, 32.33], [-4.36, -2.54, 34.36], [-6.6, -1.24, 36.0], [0.01, -7.6, 7.49], [-6.58, -6.34, 9.2], [0.0, -5.07, 11.26], [0.0, -7.61, 13.3], [-6.59, -6.34, 15.02], [0.0, -5.07, 18.03], [-6.59, -3.8, 19.75], [-6.59, -6.34, 21.79], [0.0, -5.07, 23.82], [-6.59, -3.8, 25.54], [-6.59, -6.34, 28.56], [0.0, -5.07, 30.27], [-0.01, -7.62, 32.32], [-6.62, -6.32, 34.32], [0.0, -5.07, 36.11], [-2.19, -3.8, 7.49], [0.01, -2.53, 9.2], [-2.19, -1.26, 11.26], [-2.2, -3.8, 13.3], [0.0, -2.54, 15.02], [-2.2, -1.27, 18.03], [0.0, 0.0, 19.75], [0.0, -2.54, 21.79], [-2.2, -1.27, 23.82], [0.0, 0.0, 25.54], [0.0, -2.54, 28.56], [-2.2, -1.27, 30.27], [-2.2, -3.81, 32.32], [-0.06, -2.53, 34.37], [-2.21, -1.26, 36.17], [-2.19, -11.41, 7.49], [0.01, -10.14, 9.2], [-2.19, -8.87, 11.26], [-2.2, -11.41, 13.3], [0.0, -10.15, 15.02], [-2.2, -8.88, 18.03], [0.0, -7.61, 19.75], [0.0, -10.15, 21.79], [-2.2, -8.88, 23.82], [0.0, -7.61, 25.54], [0.0, -10.15, 28.56], [-2.2, -8.88, 30.27], [-4.39, 0.0, 32.32], [-0.04, -10.16, 34.43], [-2.22, -8.88, 36.16], [-6.58, -11.41, 7.49], [-4.39, -10.14, 9.2], [-6.59, -8.87, 11.26], [-6.59, -11.41, 13.3], [-4.39, -10.15, 15.02], [-6.59, -8.88, 18.03], [-4.39, -7.61, 19.75], [-4.39, -10.15, 21.79], [-6.59, -8.88, 23.82], [-4.39, -7.61, 25.54], [-4.39, -10.15, 28.56], [-6.59, -8.88, 30.27], [-0.01, 0.0, 32.33], [-4.36, -10.12, 34.32], [-6.58, -8.86, 36.03], [-1.85, -10.08, 59.7], [-2.46, -7.69, 59.53], [1.21, -6.94, 58.62], [-1.33, -9.37, 57.73], [-1.83, -7.16, 57.52], [-2.55, -10.65, 56.13], [-3.06, -8.28, 55.86], [0.48, -7.75, 54.94], [-2.04, -10.08, 54.01], [-2.58, -7.82, 53.64], [-0.03, -5.61, 52.53], [-3.87, -9.05, 52.17], [-0.37, -8.53, 51.25], [-2.9, -10.86, 50.32], [-3.44, -8.6, 49.95], [-0.89, -6.4, 48.84], [1.31, -6.98, 48.48], [-1.23, -9.32, 47.56], [-0.46, -5.94, 46.63], [-4.3, -9.39, 46.26], [-1.75, -7.18, 45.15], [0.45, -7.77, 44.78], [-2.08, -10.12, 43.89], [-1.27, -6.73, 42.94], [0.96, -7.22, 42.67], [-2.48, -7.85, 41.27], [-0.27, -8.49, 41.07], [-2.87, -10.89, 40.08], [-1.89, -7.3, 39.27], [0.32, -7.84, 39.08], [-4.59, -7.23, 59.7], [-5.2, -4.84, 59.53], [-1.54, -4.09, 58.62], [-4.08, -6.52, 57.73], [-4.58, -4.31, 57.52], [-5.29, -7.79, 56.13], [-5.81, -5.43, 55.86], [-2.26, -4.89, 54.94], [-4.79, -7.22, 54.01], [-5.33, -4.96, 53.64], [-2.78, -2.76, 52.53], [-6.62, -6.2, 52.17], [-3.12, -5.68, 51.25], [-5.65, -8.01, 50.32], [-6.19, -5.75, 49.95], [-3.64, -3.54, 48.84], [-1.44, -4.13, 48.48], [-3.97, -6.46, 47.56], [-3.21, -3.09, 46.63], [-7.04, -6.53, 46.26], [-4.49, -4.33, 45.15], [-2.29, -4.92, 44.78], [-4.82, -7.27, 43.89], [-4.01, -3.86, 42.94], [-1.78, -4.36, 42.68], [-5.22, -5.0, 41.3], [-3.01, -5.64, 41.1], [-5.62, -8.05, 40.09], [-4.62, -4.47, 39.31], [-2.42, -4.99, 39.1], [-7.34, -4.38, 59.7], [-7.95, -1.98, 59.53], [-4.28, -1.24, 58.62], [-6.82, -3.67, 57.73], [-7.32, -1.45, 57.52], [0.75, -4.94, 56.13], [0.23, -2.58, 55.86], [-5.01, -2.04, 54.94], [-7.53, -4.37, 54.01], [-8.07, -2.11, 53.64], [-3.33, -11.32, 52.53], [-0.58, -3.35, 52.17], [-5.86, -2.82, 51.25], [0.4, -5.16, 50.32], [-0.14, -2.9, 49.95], [-6.38, -0.69, 48.84], [-4.18, -1.28, 48.48], [-6.72, -3.61, 47.56], [-5.95, -0.23, 46.63], [-1.0, -3.68, 46.26], [-7.24, -1.48, 45.15], [-5.04, -2.06, 44.78], [-7.57, -4.42, 43.9], [-6.76, -1.0, 42.94], [-4.53, -1.51, 42.68], [-7.98, -2.15, 41.28], [-5.76, -2.79, 41.11], [0.44, -5.2, 40.16], [-7.37, -1.64, 39.3], [-5.18, -2.14, 39.11], [-1.3, -1.52, 59.7], [0.29, -10.54, 59.53], [-4.83, -9.8, 58.62], [-0.78, -0.81, 57.73], [0.91, -10.01, 57.52], [-2.0, -2.09, 56.13], [-0.32, -11.14, 55.86], [-5.56, -10.6, 54.94], [-1.49, -1.52, 54.01], [0.16, -10.67, 53.64], [-6.08, -8.47, 52.53], [-3.32, -0.49, 52.17], [-6.41, -11.39, 51.25], [-2.35, -2.3, 50.32], [-2.89, -0.04, 49.95], [-6.93, -9.25, 48.84], [-4.73, -9.84, 48.48], [-0.68, -0.76, 47.56], [-6.5, -8.79, 46.63], [-3.75, -0.83, 46.26], [1.0, -10.04, 45.15], [-5.59, -10.62, 44.78], [-1.53, -1.56, 43.9], [1.47, -9.58, 42.93], [-5.09, -10.08, 42.67], [0.26, -10.71, 41.26], [-6.32, -11.35, 41.08], [-2.29, -2.33, 40.15], [0.85, -10.17, 39.26], [-5.74, -10.7, 39.08]], "largest_force_eV_per_A": 0.037}, "notes_on_the_results": {"warnings": ["Spin–orbit coupling may close or invert Bi₂Te₃'s gap, so its edges may be out by a few tenths of an eV.", "The comparison with measurements had no search of the whole zone, and took every spin–orbit shift from r²SCAN, so it doesn't test how the edges of Bi₂Te₃ and Bi₂O₂Se are found here."], "why_null": "Values of valence_offset_eV, conduction_offset_eV, interface_dipole_eV and alignment that aren't known to be sound are left out."}, "run_times": ["structure search with the learned potential PET-MAD and D3 (210 atoms): 293 s on 16 vCPUs (Intel Xeon).", "r²SCAN+rVV10 potentials and edges of a bulk crystal in our DFT code, 2 runs (5 atoms): 5 to 7 s each on 16 vCPUs (AMD EPYC).", "HSE06 band edges of a bulk crystal in our DFT code, 2 runs (5 atoms): 6 to 10 s each on 16 vCPUs (AMD EPYC).", "r²SCAN+rVV10 relaxation of a slab in our DFT code, 3 runs (90 to 210 atoms): 44 to 1,344 s each on 16 vCPUs (AMD EPYC, Intel Xeon).", "r²SCAN+rVV10 single point of a slab in our DFT code (210 atoms): 387 s on 60 vCPUs (Intel Xeon).", "r²SCAN+rVV10 single point of a slab in our DFT code, 2 runs (90 to 120 atoms): 69 to 161 s each on 16 vCPUs (AMD EPYC).", "HSE06 band edges of Bi₂Te₃, at listed points and over the zone, in our DFT code (5 atoms): 14 s on 16 vCPUs (AMD EPYC).", "HSE06 band edges of Bi₂Te₃ over the zone, without and with spin–orbit coupling, each started from r²SCAN, in our DFT code (5 atoms): 174 s on 16 vCPUs (Intel Xeon).", "HSE06 band edges of Bi₂O₂Se, at listed points and over the zone, in our DFT code (5 atoms): 14 s on 16 vCPUs (AMD EPYC).", "HSE06 band edges of Bi₂O₂Se over the zone, without and with spin–orbit coupling, each started from r²SCAN, in our DFT code (5 atoms): 34 s on 16 vCPUs (Intel Xeon)."]}